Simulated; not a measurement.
{"series": "Reactions of Pt(CH3)3Cp in the gas: exchange at Pt–CH3", "what_changes": "the other molecule", "about": "These values are gathered from the members' own records, and the series may have further members that aren't given here. A pair of members is compared in the methods that have both. The methods disagree on it if two put it in opposite orders, each by more than any stated margin, and it's otherwise too close to tell if one is within that margin. Signs are counted likewise. A percentage is null where the mean size is within the margin. Agreement between methods doesn't show that they're right.", "quantities": [{"quantity": "the reaction's enthalpy at 298 K, in kJ/mol", "methods_and_checks": ["Single points in def2-TZVPD in PySCF, on ωB97X-D3(BJ) structures (or in a few cases ωB97X-V's) that the learned potential OrbMol-v2 proposed, with harmonic thermal terms. Each is one reaction of free molecules in the gas, which was listed by rule, and the pair may react faster in another way. Against measurements on small molecules, ωB97M-V missed three of our five marks. Its reaction enthalpies are off by 7 kJ/mol on average (8%) in 27 cases with no transition metal, which passed, and by 20 (24%) in 14 with one, which missed. Its 16 rates of abstraction are off threefold on average, which passed. Its 12 other rates are off twentyfold, and their changes between like cases by 106%, which missed. The worst are its only two of transition metals: Ti(NMe2)4 with NH3 is ten million times too slow, for no known reason, and Fe(CO)4 with H2, which changes spin, 20,000 times too fast. Its 20 activation energies are off by 7 kJ/mol (42%), which missed. In that order CCSD(T), which lacks that Ti case, is off by 6%, 16%, elevenfold, eightfold and 21%. Four more cases have no calculated rate. Nearly all the rates are of silanes and germanes, and none is of Mo, W, Ru, Rh or Ir, nor of an exchange between centres, a silylation, an addition to an oxo or a transfer of O."], "members": [{"member": "Pt(CH3)3Cp + AlCl3 → Pt(CH3)2CpCl + Al(CH3)Cl2 (Cp is cyclopentadienyl, C5H5)", "ωB97M-V": 66.9, "PW6B95-D3(BJ)": 64.3, "PBE0-D3(BJ)": 64.7, "r²SCAN-D4": 67.3}, {"member": "Pt(CH3)3Cp + AlH3 → PtH(CH3)2Cp + AlH2(CH3) (Cp is cyclopentadienyl, C5H5)", "note": "Its own record has doubts.", "ωB97M-V": -60.1, "PW6B95-D3(BJ)": -57.6, "PBE0-D3(BJ)": -60.1, "r²SCAN-D4": -59.8}, {"member": "Pt(CH3)3Cp + BH3 → PtH(CH3)2Cp + BH2CH3 (Cp is cyclopentadienyl, C5H5)", "note": "Its own record has doubts.", "ωB97M-V": -71.8, "PW6B95-D3(BJ)": -70.4, "PBE0-D3(BJ)": -74.2, "r²SCAN-D4": -72.4}, {"member": "Pt(CH3)3Cp + CH3C(O)OH → Pt(CH3C(O)O)(CH3)2Cp + CH4 (Cp is cyclopentadienyl, C5H5)", "note": "Its own record has doubts.", "ωB97M-V": -18.3, "PW6B95-D3(BJ)": -22.4, "PBE0-D3(BJ)": -13.9, "r²SCAN-D4": -27.8}, {"member": "Pt(CH3)3Cp + CH3CH2OH → Pt(CH3CH2O)(CH3)2Cp + CH4 (Cp is cyclopentadienyl, C5H5)", "ωB97M-V": 24.0, "PW6B95-D3(BJ)": 18.8, "PBE0-D3(BJ)": 25.4, "r²SCAN-D4": 9.4}, {"member": "Pt(CH3)3Cp + CH3OH → Pt(CH3O)(CH3)2Cp + CH4 (Cp is cyclopentadienyl, C5H5)", "ωB97M-V": 25.4, "PW6B95-D3(BJ)": 19.9, "PBE0-D3(BJ)": 26.6, "r²SCAN-D4": 10.4}, {"member": "Pt(CH3)3Cp + CH3SH → Pt(CH3S)(CH3)2Cp + CH4 (Cp is cyclopentadienyl, C5H5)", "note": "Its own record has doubts.", "ωB97M-V": -66.8, "PBE0-D3(BJ)": -72.5, "r²SCAN-D4": -73.8}, {"member": "Pt(CH3)3Cp + GeH4 → PtH(CH3)2Cp + GeH3CH3 (Cp is cyclopentadienyl, C5H5)", "note": "Its own record has doubts.", "ωB97M-V": -42.5, "PW6B95-D3(BJ)": -40.0, "PBE0-D3(BJ)": -42.7, "r²SCAN-D4": -39.6}, {"member": "Pt(CH3)3Cp + HBr → Pt(CH3)2CpBr + CH4 (Cp is cyclopentadienyl, C5H5)", "note": "Its own record has doubts.", "ωB97M-V": -94.7, "PBE0-D3(BJ)": -97.3, "r²SCAN-D4": -97.9}, {"member": "Pt(CH3)3Cp + HCOOH → Pt(HCOO)(CH3)2Cp + CH4 (Cp is cyclopentadienyl, C5H5)", "ωB97M-V": -27.5, "PW6B95-D3(BJ)": -33.1, "PBE0-D3(BJ)": -23.8, "r²SCAN-D4": -37.7}, {"member": "Pt(CH3)3Cp + HCl → Pt(CH3)2CpCl + CH4 (Cp is cyclopentadienyl, C5H5)", "note": "Its own record has doubts.", "ωB97M-V": -70.3, "PW6B95-D3(BJ)": -76.9, "PBE0-D3(BJ)": -71.7, "r²SCAN-D4": -75.8}, {"member": "Pt(CH3)3Cp + HI → Pt(CH3)2CpI + CH4 (Cp is cyclopentadienyl, C5H5)", "note": "Its own record has doubts.", "ωB97M-V": -114.3, "PW6B95-D3(BJ)": -123.0, "PBE0-D3(BJ)": -119.2, "r²SCAN-D4": -115.9}, {"member": "Pt(CH3)3Cp + N2H4 → Pt(NH2NH)(CH3)2Cp + CH4 (Cp is cyclopentadienyl, C5H5)", "note": "Its own record has doubts.", "ωB97M-V": 5.4, "PW6B95-D3(BJ)": -3.7, "PBE0-D3(BJ)": -1.5, "r²SCAN-D4": -17.9}, {"member": "Pt(CH3)3Cp + PH3 → Pt(CH3)2(PH2)Cp + CH4 (Cp is cyclopentadienyl, C5H5)", "ωB97M-V": -84.3, "PW6B95-D3(BJ)": -91.6, "PBE0-D3(BJ)": -91.7, "r²SCAN-D4": -90.8}, {"member": "Pt(CH3)3Cp + Si2H6 → Pt(SiH3)(CH3)2Cp + SiH3CH3 (Cp is cyclopentadienyl, C5H5)", "note": "Its own record has doubts.", "ωB97M-V": -127.0, "PBE0-D3(BJ)": -115.4, "r²SCAN-D4": -114.4}, {"member": "Pt(CH3)3Cp + Si2H6 → PtH(CH3)2Cp + CH3SiH2SiH3 (Cp is cyclopentadienyl, C5H5)", "ωB97M-V": -54.9, "PW6B95-D3(BJ)": -51.7, "PBE0-D3(BJ)": -55.3, "r²SCAN-D4": -52.7}, {"member": "Pt(CH3)3Cp + SiH2Cl2 → Pt(CH3)2CpCl + SiH2ClCH3 (Cp is cyclopentadienyl, C5H5)", "note": "Its own record has doubts.", "ωB97M-V": 16.9, "PW6B95-D3(BJ)": 14.2, "PBE0-D3(BJ)": 14.5, "r²SCAN-D4": 14.8}, {"member": "Pt(CH3)3Cp + SiH3N(CH3)2 → Pt(N(CH3)2)(CH3)2Cp + SiH3CH3 (Cp is cyclopentadienyl, C5H5)", "ωB97M-V": 71.4, "PW6B95-D3(BJ)": 69.3, "PBE0-D3(BJ)": 69.1, "r²SCAN-D4": 62.2}, {"member": "Pt(CH3)3Cp + SiH4 → Pt(SiH3)(CH3)2Cp + CH4 (Cp is cyclopentadienyl, C5H5)", "note": "Its own record has doubts.", "ωB97M-V": -125.4, "PBE0-D3(BJ)": -127.5, "r²SCAN-D4": -122.6}, {"member": "Pt(CH3)3Cp + Zn(C2H5)2 → Pt(C2H5)(CH3)2Cp + Zn(C2H5)(CH3) (Cp is cyclopentadienyl, C5H5)", "note": "Its own record has doubts.", "ωB97M-V": -22.8, "PW6B95-D3(BJ)": -21.7, "PBE0-D3(BJ)": -21.3, "r²SCAN-D4": -22.6}], "agreement": {"margin": 4.0, "all methods": {"on_each_member's_sign": {"agree": 19, "disagree": 1}, "on_each_pair's_order": {"agree": 178, "disagree": 4, "too_close_to_tell": 8}}, "PBE0-D3(BJ) against ωB97M-V": {"on_each_member's_sign": {"agree": 19, "disagree": 0, "too_close_to_tell": 1}, "on_each_pair's_order": {"agree": 183, "disagree": 0, "too_close_to_tell": 7}, "mean_difference": -0.855, "mean_absolute_difference_as_percent_of_the_mean_size": 5.4, "mean_absolute_difference_in_changes_between_members_as_percent_of_their_mean_size": 6.7}, "r²SCAN-D4 against ωB97M-V": {"on_each_member's_sign": {"agree": 19, "disagree": 1}, "on_each_pair's_order": {"agree": 179, "disagree": 4, "too_close_to_tell": 7}, "mean_difference": -4.35, "mean_absolute_difference_as_percent_of_the_mean_size": 10.9, "mean_absolute_difference_in_changes_between_members_as_percent_of_their_mean_size": 12.9}, "PW6B95-D3(BJ) against ωB97M-V": {"on_each_member's_sign": {"agree": 15, "disagree": 0, "too_close_to_tell": 1}, "on_each_pair's_order": {"agree": 117, "disagree": 0, "too_close_to_tell": 3}, "mean_difference": -3.05, "mean_absolute_difference_as_percent_of_the_mean_size": 9.0, "mean_absolute_difference_in_changes_between_members_as_percent_of_their_mean_size": 7.7}}}, {"quantity": "the enthalpy of the fastest path's highest saddle over the free reactants at 298 K, in kJ/mol", "methods_and_checks": ["Single points in def2-TZVPD in PySCF, on ωB97X-D3(BJ) structures (or in a few cases ωB97X-V's) that the learned potential OrbMol-v2 proposed, with harmonic thermal terms. Each is one reaction of free molecules in the gas, which was listed by rule, and the pair may react faster in another way. Against measurements on small molecules, ωB97M-V missed three of our five marks. Its reaction enthalpies are off by 7 kJ/mol on average (8%) in 27 cases with no transition metal, which passed, and by 20 (24%) in 14 with one, which missed. Its 16 rates of abstraction are off threefold on average, which passed. Its 12 other rates are off twentyfold, and their changes between like cases by 106%, which missed. The worst are its only two of transition metals: Ti(NMe2)4 with NH3 is ten million times too slow, for no known reason, and Fe(CO)4 with H2, which changes spin, 20,000 times too fast. Its 20 activation energies are off by 7 kJ/mol (42%), which missed. In that order CCSD(T), which lacks that Ti case, is off by 6%, 16%, elevenfold, eightfold and 21%. Four more cases have no calculated rate. Nearly all the rates are of silanes and germanes, and none is of Mo, W, Ru, Rh or Ir, nor of an exchange between centres, a silylation, an addition to an oxo or a transfer of O."], "members": [{"member": "Pt(CH3)3Cp + AlCl3 → Pt(CH3)2CpCl + Al(CH3)Cl2 (Cp is cyclopentadienyl, C5H5)", "ωB97M-V": 33.9, "PW6B95-D3(BJ)": 21.3, "PBE0-D3(BJ)": 24.2, "r²SCAN-D4": 22.3}, {"member": "Pt(CH3)3Cp + AlH3 → PtH(CH3)2Cp + AlH2(CH3) (Cp is cyclopentadienyl, C5H5)", "note": "Its own record has doubts.", "ωB97M-V": 35.9, "PW6B95-D3(BJ)": 24.1, "PBE0-D3(BJ)": 25.7, "r²SCAN-D4": 21.4}, {"member": "Pt(CH3)3Cp + BH3 → PtH(CH3)2Cp + BH2CH3 (Cp is cyclopentadienyl, C5H5)", "note": "Its own record has doubts.", "ωB97M-V": 62.1, "PBE0-D3(BJ)": 45.3, "r²SCAN-D4": 41.0}, {"member": "Pt(CH3)3Cp + CH3C(O)OH → Pt(CH3C(O)O)(CH3)2Cp + CH4 (Cp is cyclopentadienyl, C5H5)", "note": "Its own record has doubts.", "ωB97M-V": 122.9, "PBE0-D3(BJ)": 109.5, "r²SCAN-D4": 89.7}, {"member": "Pt(CH3)3Cp + CH3CH2OH → Pt(CH3CH2O)(CH3)2Cp + CH4 (Cp is cyclopentadienyl, C5H5)", "ωB97M-V": 180.7, "PW6B95-D3(BJ)": 183.3, "PBE0-D3(BJ)": 166.4, "r²SCAN-D4": 146.0}, {"member": "Pt(CH3)3Cp + CH3OH → Pt(CH3O)(CH3)2Cp + CH4 (Cp is cyclopentadienyl, C5H5)", "ωB97M-V": 182.1, "PW6B95-D3(BJ)": 184.1, "PBE0-D3(BJ)": 167.7, "r²SCAN-D4": 146.7}, {"member": "Pt(CH3)3Cp + CH3SH → Pt(CH3S)(CH3)2Cp + CH4 (Cp is cyclopentadienyl, C5H5)", "note": "Its own record has doubts.", "ωB97M-V": 145.4, "PBE0-D3(BJ)": 115.9, "r²SCAN-D4": 105.9}, {"member": "Pt(CH3)3Cp + GeH4 → PtH(CH3)2Cp + GeH3CH3 (Cp is cyclopentadienyl, C5H5)", "note": "Its own record has doubts.", "ωB97M-V": 158.6, "PW6B95-D3(BJ)": 148.8, "PBE0-D3(BJ)": 134.0, "r²SCAN-D4": 123.3}, {"member": "Pt(CH3)3Cp + HBr → Pt(CH3)2CpBr + CH4 (Cp is cyclopentadienyl, C5H5)", "note": "Its own record has doubts.", "ωB97M-V": 97.9, "PW6B95-D3(BJ)": 93.5, "PBE0-D3(BJ)": 92.7, "r²SCAN-D4": 89.3}, {"member": "Pt(CH3)3Cp + HCOOH → Pt(HCOO)(CH3)2Cp + CH4 (Cp is cyclopentadienyl, C5H5)", "ωB97M-V": 125.2, "PW6B95-D3(BJ)": 127.9, "PBE0-D3(BJ)": 111.6, "r²SCAN-D4": 90.1}, {"member": "Pt(CH3)3Cp + HCl → Pt(CH3)2CpCl + CH4 (Cp is cyclopentadienyl, C5H5)", "note": "Its own record has doubts.", "ωB97M-V": 117.7, "PW6B95-D3(BJ)": 114.1, "PBE0-D3(BJ)": 116.4, "r²SCAN-D4": 110.9}, {"member": "Pt(CH3)3Cp + HI → Pt(CH3)2CpI + CH4 (Cp is cyclopentadienyl, C5H5)", "note": "Its own record has doubts.", "ωB97M-V": 93.1, "PW6B95-D3(BJ)": 86.2, "PBE0-D3(BJ)": 77.9, "r²SCAN-D4": 76.2}, {"member": "Pt(CH3)3Cp + N2H4 → Pt(NH2NH)(CH3)2Cp + CH4 (Cp is cyclopentadienyl, C5H5)", "note": "Its own record has doubts.", "ωB97M-V": 177.5, "PBE0-D3(BJ)": 158.9, "r²SCAN-D4": 144.3}, {"member": "Pt(CH3)3Cp + PH3 → Pt(CH3)2(PH2)Cp + CH4 (Cp is cyclopentadienyl, C5H5)", "ωB97M-V": 175.8, "PW6B95-D3(BJ)": 168.5, "PBE0-D3(BJ)": 145.5, "r²SCAN-D4": 139.0}, {"member": "Pt(CH3)3Cp + Si2H6 → Pt(SiH3)(CH3)2Cp + SiH3CH3 (Cp is cyclopentadienyl, C5H5)", "note": "Its own record has doubts.", "ωB97M-V": 136.8, "PW6B95-D3(BJ)": 133.1, "PBE0-D3(BJ)": 125.8, "r²SCAN-D4": 118.3}, {"member": "Pt(CH3)3Cp + SiH2Cl2 → Pt(CH3)2CpCl + SiH2ClCH3 (Cp is cyclopentadienyl, C5H5)", "note": "Its own record has doubts.", "ωB97M-V": 165.3, "PW6B95-D3(BJ)": 158.5, "PBE0-D3(BJ)": 162.9, "r²SCAN-D4": 162.6}, {"member": "Pt(CH3)3Cp + SiH3N(CH3)2 → Pt(N(CH3)2)(CH3)2Cp + SiH3CH3 (Cp is cyclopentadienyl, C5H5)", "ωB97M-V": 180.2, "PW6B95-D3(BJ)": 176.5, "PBE0-D3(BJ)": 167.0, "r²SCAN-D4": 164.0}, {"member": "Pt(CH3)3Cp + SiH4 → Pt(SiH3)(CH3)2Cp + CH4 (Cp is cyclopentadienyl, C5H5)", "note": "Its own record has doubts.", "ωB97M-V": 146.4, "PW6B95-D3(BJ)": 137.6, "PBE0-D3(BJ)": 122.0, "r²SCAN-D4": 111.9}], "agreement": {"margin": 4.0, "all methods": {"on_each_member's_sign": {"agree": 18, "disagree": 0}, "on_each_pair's_order": {"agree": 130, "disagree": 11, "too_close_to_tell": 12}}, "PBE0-D3(BJ) against ωB97M-V": {"on_each_member's_sign": {"agree": 18, "disagree": 0}, "on_each_pair's_order": {"agree": 136, "disagree": 4, "too_close_to_tell": 13}, "mean_difference": -14.9, "mean_absolute_difference_as_percent_of_the_mean_size": 11.5, "mean_absolute_difference_in_changes_between_members_as_percent_of_their_mean_size": 17.1}, "r²SCAN-D4 against ωB97M-V": {"on_each_member's_sign": {"agree": 18, "disagree": 0}, "on_each_pair's_order": {"agree": 130, "disagree": 9, "too_close_to_tell": 14}, "mean_difference": -24.1, "mean_absolute_difference_as_percent_of_the_mean_size": 18.6, "mean_absolute_difference_in_changes_between_members_as_percent_of_their_mean_size": 25.4}, "PW6B95-D3(BJ) against ωB97M-V": {"on_each_member's_sign": {"agree": 14, "disagree": 0}, "on_each_pair's_order": {"agree": 87, "disagree": 0, "too_close_to_tell": 4}, "mean_difference": -5.15, "mean_absolute_difference_as_percent_of_the_mean_size": 4.7, "mean_absolute_difference_in_changes_between_members_as_percent_of_their_mean_size": 10.2}}}]}